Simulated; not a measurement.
{"formula": "Fr3LaBr6", "space_group": "P4_2/m", "property": "orbital make-up of the electronic states", "method": {"name": "r²SCAN+rVV10, with Löwdin's projections of the states", "program": "our DFT code", "known_error": "In our tests on 61 crystals, our DFT code and VASP agreed within 0.05 eV on a centre and 1 point on a share nine times in ten, but another choice of orbitals often changes a share by 10 to 60% of itself, and typically moves a centre by 0.1 eV, or by 0.3 for an early metal's d and 0.7 for a metal's p."}, "notes": ["Our DFT code projects the states on free atoms' orbitals, made orthogonal by Löwdin's method, and our own script averages over energy, so counts and shares are approximate.", "A shell's centre is the mean energy of the middle 80% of its filled states, over all its element's atoms, and its marks are the means around their 10% and 90% points. Its count includes its share of the bonds, so a formally empty shell has one too.", "Energies are from the valence-band top, and states are counted down to −12 eV, or −17 for La 5d and Br 4p. A shell may have gaps between its marks, so its centre is a mean and needn't be a level. Weight in a distant band can pull a mark far out, and the centre too.", "The shares of the highest filled and the lowest empty state are means over any states that are degenerate with them. Those within 0.3 eV can differ, since a flatter band nearby can outweigh that state.", "The rest of the states lies in shells that aren't named, such as most elements' outer s, or in no orbital, as between the atoms. Most metals' empty p shells aren't projected on, so their neighbours' counts and shares take in part of that weight.", "The d shell of La is wide enough to take in part of the neighbours' states, so its weight in the filled states can be too high.", "The f shell of La is empty in the free atom, so its count is mixed in from other states, and its weight in the filled states depends much on the projection.", "r²SCAN puts the empty f levels of La too low, so their share of the lowest empty states can be too high.", "These states are calculated without spin–orbit coupling, which would split Br 4p.", "The remaining notes are on the crystal's structure and ground state.", "Nearly all the compounds of Fr from which the hull is built are copies of like elements' compounds, so a missing competing phase is likelier than usual.", "The gap of a halide in r²SCAN+rVV10 is typically 25 to 35% too narrow, by our tests.", "With spin–orbit coupling a gap in r²SCAN+rVV10 is usually too narrow, so it needn't be nearer the real one than the gap without."], "values": {"filled_shells": {"La 5d": {"electrons_per_atom": 1.7, "centre_eV": null, "lower_mark_eV": null, "upper_mark_eV": -0.8}, "La 4f": {"electrons_per_atom": 0.2, "centre_eV": -0.46, "lower_mark_eV": -0.9, "upper_mark_eV": -0.1}, "Br 4p": {"electrons_per_atom": 5.6, "centre_eV": -0.78, "lower_mark_eV": -1.6, "upper_mark_eV": -0.2}}, "shares_within_0.3_eV_of_the_valence_band_top_percent": {"Br 4p": 97, "La 4f": 1, "the rest": 2}, "shares_within_0.3_eV_of_the_conduction_band_bottom_percent": {"La 4f": 96, "Br 4p": 2, "La 5d": 1, "the rest": 2}, "shares_of_the_highest_filled_state_percent": {"Br 4p": 98, "La 5d": 1, "the rest": 2}, "shares_of_the_lowest_empty_state_percent": {"La 4f": 98, "the rest": 2}}, "structure": {"cell": {"a": 10.007, "c": 8.196}, "sites": [["Fr", "2a", 0, 0, 0], ["Fr", "4j", 0.4078, 0.2348, 0], ["La", "2c", 0, 0.5, 0], ["Br", "4j", 0.2807, 0.579, 0], ["Br", "8k", 0.0683, 0.3017, 0.2516]], "relaxed_in": "r²SCAN+rVV10", "starting_structure": "a guess, made by putting other elements into another crystal's structure, with its cell estimated from like compounds, by learned potentials and a fit to DFT's volumes"}, "ground_state": {"method": "r²SCAN+rVV10", "program": "our DFT code", "energy_above_hull_meV_per_atom": 1, "magnetic_order": "none"}, "notes_on_the_results": {"notes": ["Part of La 5d lies far down, among the s bands, which pull its lower mark down to −12.8 eV, and can pull its centre too, which comes out at −2.48 eV, so neither is given as a value."]}, "run_times": {"this_property": ["Our DFT code, r²SCAN+rVV10 single point with density of states (20 atoms, 3×3×3 k-mesh, 252-point k-mesh for the density of states): 32 s on 16 vCPUs (AMD EPYC)."]}}